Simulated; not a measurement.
{"formula": "Na3ErBr6", "space_group": "C2", "property": "effective masses", "method": {"name": "r²SCAN+rVV10 without spin–orbit coupling or phonons, as the bare bands' conductivity masses, averaged over each edge's carriers at 300 K", "program": "Our DFT code and BoltzTraP2 26.3.1", "known_error": "We have no test with 4f electrons in the core, and in our tests against HSE06 with spin–orbit coupling, r²SCAN's mean masses were 8% off for the electrons of 12 semiconductors and 13% off for the holes of nine, which were mostly too light."}, "notes": ["A carrier's mass is the harmonic mean over directions.", "The distance to the next band is the least at one k-point, among the states within 0.1 eV of the edge.", "Real 4f levels, which are left out, can lie within the gap, and then take the place of a band edge.", "Coordinates of k are in the reciprocal axes of the conventional cell.", "The remaining notes are on the crystal's structure and ground state.", "Er is calculated as trivalent, with its 4f electrons held in the core, so their moment and levels are left out. Its PAW file is pslibrary's, regenerated with an added f projector that was set by agreement with VASP.", "The gap in r²SCAN+rVV10 is usually too narrow, but the 4f levels that are left out, above all Pr's and Tb's, can really lie inside a wide gap, and make the real one narrower still."], "caution": "The crystal's structure or ground state is in some doubt; see the notes after the results.", "structure": {"cell": {"a": 7.211, "b": 12.362, "c": 7.108, "beta": 110.34}, "sites": [["Na", "2a", 0, 0, 0], ["Na", "2a", 0, 0.3315, 0], ["Na", "2b", 0, 0.4927, 0.5], ["Er", "2a", 0, 0.6681, 0], ["Br", "4c", 0.2368, 0.5089, 0.2415], ["Br", "4c", 0.233, 0.6648, 0.7621], ["Br", "4c", 0.2418, 0.8261, 0.2394]], "relaxed_in": "r²SCAN+rVV10", "starting_structure": "a guess, made by putting other elements into another crystal's structure, and relaxing or resizing it with learned potentials"}, "values": {"electron_mass_mₑ": 1.6, "electron_masses_by_direction_mₑ": {"at 13° from the normal to the bc plane": 1.4, "along b": 1.7, "at 13° from c": 1.9}, "electron_density_of_states_mass_mₑ": 3.1, "effective_density_of_conduction_states_at_300_K_per_cm3": 1.4e+20, "conduction_bottom_at": "zone-boundary point k = (0, 1, 0)", "distance_to_the_next_conduction_band_eV": 0.08, "hole_mass_mₑ": 2.5, "hole_masses_by_direction_mₑ": {"at 5° from the normal to the ab plane": 1.2, "at 5° from a": 4.5, "along b": 6.4}, "hole_density_of_states_mass_mₑ": 4.2, "effective_density_of_valence_states_at_300_K_per_cm3": 2.2e+20, "valence_top_at": "Γ", "distance_to_the_next_valence_band_eV": 0.01}, "ground_state": {"method": "r²SCAN+rVV10", "program": "our DFT code", "energy_above_hull_meV_per_atom": 3, "magnetic_order_without_4f_moments": "none"}, "notes_on_the_results": {"notes": ["The remaining notes are on the crystal's structure and ground state.", "Only estimates put some other structures of this formula higher, so one may still be lower. They rest partly on a stored DFT result in VASP's r²SCAN, shifted by a fit to the scale of our DFT code's r²SCAN+rVV10, and partly on a structure that a learned potential relaxed, and DFT didn't."]}, "run_times": {"this_property": ["Our DFT code, r²SCAN+rVV10 single point with band energies, 5 runs (10 atoms, 36 k-points): from 7 s (bands at 63 k-points) to 26 s (bands at 320 k-points) on 16 vCPUs, summing to 96 s.", "Our DFT code, r²SCAN+rVV10 single point with band energies (10 atoms, 36 k-points, bands at 1 k-point): 16 s on 4 vCPUs (Intel Xeon).", "BoltzTraP2, band interpolation and Boltzmann transport (10 atoms, 10 bands, 587 irreducible k-points): 11 s on 4 vCPUs (AMD EPYC).", "Together these used 27 vCPU-minutes."]}}